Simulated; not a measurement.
{"formula": "MgAu2O4", "space_group": "I4_1/a", "property": "lattice thermal conductivity", "of": {"temperature_K": 300}, "method": {"name": "harmonic phonons by finite displacements in r²SCAN", "program": "Our DFT code for the forces and phonopy 4.13 for the interpolation, with our own scripts for the force constants and sums", "known_error": "In our tests of r²SCAN, 11 of 136 crystals with a measured structure had an imaginary mode, and in 7 crystals whose lowest mode was at 20i to 73i cm⁻¹, VASP's lay within 9 cm⁻¹ of it."}, "notes": ["The values leave out spin–orbit coupling.", "The remaining notes are on the crystal's structure and ground state.", "In our tests on compounds of Rh, Ir, Pd, Pt or Au with oxygen or a halogen, the gap in r²SCAN was typically 30 to 50% narrower than HSE06's, which may itself be too wide.", "With spin–orbit coupling a gap in r²SCAN is usually too narrow, so it needn't be nearer the real one than the gap without."], "caution": "Some of these results are doubtful; see the notes after them.", "values": {"conductivity_W_per_m_K": null}, "structure": {"origin_choice": 2, "cell": {"a": 5.697, "c": 10.212}, "sites": [["Mg", "4a", 0, 0.25, 0.125], ["Au", "8d", 0, 0, 0.5], ["O", "16f", 0.1852, 0.0607, 0.3351]], "relaxed_in": "r²SCAN", "starting_structure": "a guess, made by putting other elements into another crystal's structure, and relaxing or resizing it with learned potentials"}, "ground_state": {"method": "r²SCAN", "program": "our DFT code", "energy_above_hull_meV_per_atom": 0, "magnetic_order": "none"}, "notes_on_the_results": {"notes": ["No conductivity was calculated, since the Boltzmann equation needs every phonon to be real.", "There are imaginary modes at 4 of the 4 wavevectors that were calculated. The lowest calculated mode is 75i cm⁻¹ at Γ. It has 94% of its kinetic energy on Mg, and moves the atoms mostly along c. Mg moves furthest. So the crystal would distort at 0 K, unless zero-point motion prevents it. Heat can make such a structure stable, which harmonic phonons can't show."]}, "run_times": {"this_property": ["Our DFT code, r²SCAN single point, 15 runs (14 atoms, 128 k-points): 12 to 34 s each on 4 vCPUs (AMD EPYC), summing to 6.3 min.", "Our DFT code, r²SCAN single point, 41 runs (28 atoms, 64 k-points): 11 to 24 s each on 16 vCPUs (AMD EPYC), summing to 14 min.", "Our DFT code, r²SCAN DFPT permittivity and Born charges with their ground state (14 atoms, 5×5×5 k-mesh, further k-points of its own for the field's response): 14 s on 16 vCPUs (AMD EPYC).", "phonopy, phonon spectrum and thermal properties from given force constants (14 atoms): 8 s on 4 vCPUs (AMD EPYC).", "phonopy, phonon density of states from given force constants (14 atoms): 5 s on 4 vCPUs (AMD EPYC).", "Together these used 4.1 vCPU-hours."]}}